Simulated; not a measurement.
{"formula": "Sr2ScAlO5", "space_group": "Ima2", "property": "elastic stiffness", "method": {"name": "r²SCAN, from the stresses under strains of about 1% with the atoms relaxed, at 0 K", "program": "dft", "known_error": "In our tests of r²SCAN on semiconductors and insulators without moments, the bulk modulus was typically 6% from the measured one (167 crystals), and the shear modulus 4%, mostly too high (57)."}, "notes": ["The constants are the independent ones, in Voigt's notation, with x along a and y in the plane of a and b.", "The first three moduli are a polycrystal's, as Hill's means of Reuss's and Voigt's bounds, and they give the sound speeds and the Debye temperature. The hydrostatic bulk modulus is a single crystal's, in the limit of zero pressure. The minimum conductivity is Cahill's estimate of what vibrations alone would carry in the same solid fully disordered, at high temperature, and isn't the crystal's.", "An elastically stable crystal can still have unstable vibrations.", "The remaining notes are on the crystal's structure and ground state.", "The gap in r²SCAN is typically 20 to 30% too narrow, by our tests."], "structure": {"cell": {"a": 14.793, "b": 5.899, "c": 5.667}, "sites": [["Sr", "8c", 0.1147, 0.0177, 0], ["Sc", "4a", 0, 0, 0.4964], ["Al", "4b", 0.25, 0.5741, 0.0169], ["O", "4b", 0.25, 0.6981, 0.3066], ["O", "8c", 0.0132, 0.7478, 0.248], ["O", "8c", 0.1475, 0.0692, 0.4848]], "relaxed_in": "r²SCAN", "starting_structure": "a guess, made by putting other elements into another crystal's structure, and relaxing or resizing it with learned potentials"}, "values": {"bulk_modulus_GPa": 121, "shear_modulus_GPa": 69.7, "young_modulus_GPa": 176, "poisson_ratio": 0.26, "elastically_stable": true, "elastic_constants_GPa": {"C11": 188, "C12": 70.4, "C13": 58.5, "C22": 238, "C23": 85.8, "C33": 248, "C44": 76.1, "C55": 54.6, "C66": 68.9}, "density_g_per_cm3": 4.39, "hydrostatic_bulk_modulus_GPa": 120, "bulk_modulus_bounds_GPa": [120, 123], "shear_modulus_bounds_GPa": [68.9, 70.5], "universal_anisotropy_index": 0.14, "bulk_over_shear_modulus": 1.74, "young_moduli_along_x_y_z_GPa": [162, 194, 210], "linear_compressibilities_along_x_y_z_per_TPa": [3.75, 2.23, 2.38], "longitudinal_sound_speed_km_per_s": 6.98, "transverse_sound_speed_km_per_s": 3.98, "mean_sound_speed_km_per_s": 4.43, "debye_temperature_K": 550, "minimum_lattice_thermal_conductivity_W_per_m_K": 1.5}, "ground_state": {"method": "r²SCAN", "program": "dft", "energy_above_hull_meV_per_atom": 0, "magnetic_order": "none"}, "run_times": {"this_property": ["r²SCAN relaxation in a fixed cell for the elastic constants, 7 runs (18 atoms, 75 k-points): from 9 s (1 step) to 24 s (5 steps) on 16 vCPUs (AMD EPYC), summing to 2.2 min."]}}